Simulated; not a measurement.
{"series": "Adsorption of compounds of Al on chlorinated monoclinic HfO₂(-111), with 2.3 terminal Cl and 6.9 bridging Cl per nm², beyond DFT", "what_changes": "the ligands", "about": "These values are gathered from the members' own records, and the series may have further members that aren't given here. A pair of members is compared in the methods that have both. The methods disagree on it if two put it in opposite orders, each by more than any stated margin, and it's otherwise too close to tell if one is within that margin. Signs are counted likewise. A percentage is null where the mean size is within the margin. Agreement between methods doesn't show that they're right.", "quantities": [{"quantity": "adsorption energy, in eV", "methods_and_checks": ["Plane-wave PAW DFT, with one adsorbate in a periodic slab's cell. A learned potential proposed the poses, r²SCAN+rVV10 relaxed the best, and the other functionals took its lowest structure, which they relaxed again on metals and left as it was elsewhere, so another form may be lower in them. Each value is for the lowest structure found in which the adsorbate stays whole, counted from the clean slab and the free adsorbate, and is negative for binding. A member that reacted in every start, or in effect in its lowest structure, is missing. Reactions weren't searched for and no barrier was calculated, so a member with no remark on a lower product may be only metastable too. Members can also differ in their cell, as each one's coverage shows, and unlike surfaces in their slab's thickness and in how fully they're ended. The methods beyond DFT are single points on r²SCAN+rVV10's structures. The RPA takes the whole slab and PBEsol's orbitals, and rSE adds renormalised single excitations. A CCSD(T)-corrected value is RPA+rSE's on the slab, or failing that r²SCAN+rVV10's, plus CCSD(T)'s difference from it on a capped cluster."], "members": [{"member": "AlCl3", "note": "0.8 per nm²; Al bonded to the surface's Cl at 2.33 Å; counted from the monomer, though its vapour can be largely dimers; in r²SCAN+rVV10 its class is unchecked against measurements; in RPA+rSE its class is unchecked against measurements", "RPA+rSE": -0.99, "RPA": -0.87, "r²SCAN+rVV10": -1.0, "rev-vdW-DF2": -0.88, "RPBE-D3": -0.85, "HSE06-D3": -1.19, "ωB97M-V": -1.05}, {"member": "AlMe2Cl", "note": "0.8 per nm²; Al bonded to the surface's Cl at 2.46 Å; counted from the monomer, though its vapour can be largely dimers; in r²SCAN+rVV10 its class is unchecked against measurements; in RPA+rSE its class is unchecked against measurements", "RPA+rSE": -0.78, "RPA": -0.65, "r²SCAN+rVV10": -0.79, "rev-vdW-DF2": -0.69, "RPBE-D3": -0.66, "HSE06-D3": -0.94, "ωB97M-V": -0.83}, {"member": "AlMe3", "note": "0.8 per nm²; Al bonded to the surface's Cl at 2.59 Å; counted from the monomer, though its vapour can be largely dimers; in r²SCAN+rVV10 its class is unchecked against measurements; in RPA+rSE its class is unchecked against measurements", "RPA+rSE": -0.59, "RPA": -0.48, "r²SCAN+rVV10": -0.6, "rev-vdW-DF2": -0.53, "RPBE-D3": -0.54, "HSE06-D3": -0.74, "ωB97M-V": -0.65}], "agreement": {"margin": 0.05, "all methods": {"on_each_member's_sign": {"agree": 3, "disagree": 0}, "on_each_pair's_order": {"agree": 3, "disagree": 0}}, "RPA against RPA+rSE": {"on_each_member's_sign": {"agree": 3, "disagree": 0}, "on_each_pair's_order": {"agree": 3, "disagree": 0}, "mean_difference": 0.12, "mean_absolute_difference_as_percent_of_the_mean_size": 15.3, "mean_absolute_difference_in_changes_between_members_as_percent_of_their_mean_size": 5.0}, "r²SCAN+rVV10 against RPA+rSE": {"on_each_member's_sign": {"agree": 3, "disagree": 0}, "on_each_pair's_order": {"agree": 3, "disagree": 0}, "mean_difference": -0.01, "mean_absolute_difference_as_percent_of_the_mean_size": 1.3, "mean_absolute_difference_in_changes_between_members_as_percent_of_their_mean_size": 0.0}, "rev-vdW-DF2 against RPA+rSE": {"on_each_member's_sign": {"agree": 3, "disagree": 0}, "on_each_pair's_order": {"agree": 3, "disagree": 0}, "mean_difference": 0.0867, "mean_absolute_difference_as_percent_of_the_mean_size": 11.0, "mean_absolute_difference_in_changes_between_members_as_percent_of_their_mean_size": 12.5}, "RPBE-D3 against RPA+rSE": {"on_each_member's_sign": {"agree": 3, "disagree": 0}, "on_each_pair's_order": {"agree": 3, "disagree": 0}, "mean_difference": 0.103, "mean_absolute_difference_as_percent_of_the_mean_size": 13.1, "mean_absolute_difference_in_changes_between_members_as_percent_of_their_mean_size": 22.5}, "HSE06-D3 against RPA+rSE": {"on_each_member's_sign": {"agree": 3, "disagree": 0}, "on_each_pair's_order": {"agree": 3, "disagree": 0}, "mean_difference": -0.17, "mean_absolute_difference_as_percent_of_the_mean_size": 21.6, "mean_absolute_difference_in_changes_between_members_as_percent_of_their_mean_size": 12.5}, "ωB97M-V against RPA+rSE": {"on_each_member's_sign": {"agree": 3, "disagree": 0}, "on_each_pair's_order": {"agree": 3, "disagree": 0}, "mean_difference": -0.0567, "mean_absolute_difference_as_percent_of_the_mean_size": 7.2, "mean_absolute_difference_in_changes_between_members_as_percent_of_their_mean_size": 2.5}}}]}